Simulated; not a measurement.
{"formula": "CaNb10O18", "space_group": "Pc", "property": "orbital make-up of the electronic states", "method": {"name": "r²SCAN, with Löwdin's projections of the states", "program": "our DFT code", "known_error": "In our tests on 61 crystals, our DFT code and VASP agreed within 0.05 eV on a centre and 1 point on a share nine times in ten, but another choice of orbitals often changes a share by 10 to 60% of itself, and typically moves a centre by 0.1 eV, or by 0.3 for an early metal's d and 0.7 for a metal's p."}, "notes": ["Our DFT code projects the states on free atoms' orbitals, made orthogonal by Löwdin's method, and our own script averages over energy, so counts and shares are approximate.", "A shell's centre is the mean energy of the middle 80% of its filled states, over all its element's atoms, and its marks are the means around their 10% and 90% points. Its count includes its share of the bonds, so a formally empty shell has one too.", "What a shell has below the lowest energy that is counted, as in the 2s bands of N, O and F, is left out, so its count can be short.", "Energies are from the valence-band top, and states are counted down to −12 eV. A shell may have gaps between its marks, so its centre is a mean and needn't be a level. Weight in a distant band can pull a mark far out, and the centre too.", "The shares of the highest filled and the lowest empty state are means over any states that are degenerate with them. Those within 0.3 eV can differ, since a flatter band nearby can outweigh that state.", "The rest of the states lies in shells that aren't named, such as most elements' outer s, or in no orbital, as between the atoms. Most metals' empty p shells aren't projected on, so their neighbours' counts and shares take in part of that weight.", "The empty d shell of Ca is projected on for the shares, and not for the counts.", "The d shell of Ca is wide enough to take in part of the neighbours' states, so its weight in the filled states can be too high."], "caution": "The crystal's structure or ground state is in some doubt; see the notes after the results.", "values": {"filled_shells": {"Nb 4d": {"electrons_per_atom": 3.1, "centre_eV": -3.89, "lower_mark_eV": -7.3, "upper_mark_eV": -0.4}, "O 2p": {"electrons_per_atom": 4.9, "centre_eV": -5.12, "lower_mark_eV": -7.1, "upper_mark_eV": -3.4}}, "shares_within_0.3_eV_of_the_valence_band_top_percent": {"Nb 4d": 78, "O 2p": 16, "the rest": 5}, "shares_within_0.3_eV_of_the_conduction_band_bottom_percent": {"Nb 4d": 83, "O 2p": 14, "the rest": 2}, "shares_of_the_highest_filled_state_percent": {"Nb 4d": 78, "O 2p": 15, "the rest": 7}, "shares_of_the_lowest_empty_state_percent": {"Nb 4d": 86, "O 2p": 12, "the rest": 2}}, "structure": {"cell": {"a": 7.862, "b": 9.215, "c": 10.378, "beta": 110.84}, "sites": [["Ca", "2a", 0, 0.2236, 0], ["Nb", "2a", 0.0108, 0.3665, 0.3055], ["Nb", "2a", 0.0145, 0.137, 0.6392], ["Nb", "2a", 0.1939, 0.3833, 0.5919], ["Nb", "2a", 0.2072, 0.1233, 0.4522], ["Nb", "2a", 0.4159, 0.1365, 0.2388], ["Nb", "2a", 0.4181, 0.3736, 0.9114], ["Nb", "2a", 0.6003, 0.126, 0.0293], ["Nb", "2a", 0.6131, 0.3648, 0.7019], ["Nb", "2a", 0.8174, 0.3788, 0.4898], ["Nb", "2a", 0.8314, 0.1183, 0.3498], ["O", "2a", 0.005, 0.4747, 0.1135], ["O", "2a", 0.0192, 0.0248, 0.83], ["O", "2a", 0.2058, 0.2355, 0.2721], ["O", "2a", 0.2068, 0.0095, 0.1147], ["O", "2a", 0.2093, 0.4965, 0.9298], ["O", "2a", 0.2182, 0.263, 0.7725], ["O", "2a", 0.3907, 0.2482, 0.0706], ["O", "2a", 0.4119, 0.2521, 0.5788], ["O", "2a", 0.4284, 0.0048, 0.4029], ["O", "2a", 0.4279, 0.4881, 0.7431], ["O", "2a", 0.5974, 0.4964, 0.54], ["O", "2a", 0.5979, 0.01, 0.2001], ["O", "2a", 0.6129, 0.2484, 0.3635], ["O", "2a", 0.6347, 0.2553, 0.8739], ["O", "2a", 0.8125, 0.2339, 0.1674], ["O", "2a", 0.8123, 0.4949, 0.8238], ["O", "2a", 0.8132, 0.2607, 0.6654], ["O", "2a", 0.8215, 0.0091, 0.0113]], "relaxed_in": "r²SCAN", "starting_structure": "a guess, made by putting other elements into another crystal's structure, and relaxing or resizing it with learned potentials"}, "ground_state": {"method": "r²SCAN", "program": "our DFT code", "energy_above_hull_meV_per_atom": 1, "magnetic_order": "none"}, "notes_on_the_results": {"notes": ["The remaining notes are on the crystal's structure and ground state.", "The crystal's relaxation began in space group P1 with 58 atoms in the primitive cell, and ended within 0.03 Å of the higher symmetry of space group Pc.", "In r²SCAN, a gap as narrow as this crystal's is often half the real one, or less."]}, "run_times": {"this_property": ["Our DFT code, r²SCAN single point with density of states, 2 runs (58 atoms, 48 k-points, 288-point k-mesh for the density of states): 17 to 19 min each on 16 vCPUs (Intel Xeon).", "Of these, the runs added for the analysis of the shells (methods run: r²SCAN) used 4.6 vCPU-hours.", "Of these, the runs added for the analysis of the band edges (methods run: r²SCAN) used 5.0 vCPU-hours.", "A calculation may also rest on runs that weren't added for it."]}}